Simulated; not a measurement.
{"material": "C2/c V₂Se₉(110) on I4/mmm Rb₂HgO₂(001)", "family": "junctions of semiconductors and insulators", "design": {"substrate": "Rb2HgO2", "film": "V2Se9", "fit": 1}, "method": "One abrupt interface between two stoichiometric slabs in vacuum, at 0 K, with the film strained to the substrate. Indices are on the axes of each space group's standard setting. Each crystal was relaxed beforehand in r²SCAN+rVV10 in VASP. The learned potential PET-MAD ranked its faces and endings, and with D3 chose the arrangement, and but for magnetic metals and some other magnets set the film's thinning and inner displacements and each slab's far face, which DFT holds as they are. r²SCAN+rVV10 in our DFT code (PAW, 480 eV, dipole correction) relaxed up to 6 Å on each side of the interface, and the same atoms of each slab alone, for up to three pairs of endings. The values are those of the pair with the highest work of separation less the cost of its two cuts, which is the potential's less what the bare slabs gain in DFT. Band edges are those of the unstrained bulk crystals in HSE06, plus any spin–orbit shift from r²SCAN in VASP, lined up by the atoms' potentials in each slab's middle, and followed to the interface along any field there.", "check_against_measurements": {"summary": "The valence offsets were compared with published measurements on 103 pairs, whatever face was measured, and the conduction offsets on 40, many of them derived from measured gaps. They were 0.91 and 0.93 eV off (root mean square). Half of the valence offsets were within 0.38 eV, but 19 missed by over 1 eV, and the worst by 3.9 eV. Sorted afterwards, those with a face that is said to be made neutral by a partly filled plane, or with a warning of a field, did no better than predicting no change, and those with a gap of over 6 eV were about 1.2 eV off. The work and the dipole are unchecked. About a fifth of the library was added after this comparison: most of its magnets, ordered alloys and semimetals, every crystal of over 24 atoms, and those with Pr, Nd or a noble gas.", "properties": {"valence offset": {"bar": "missed, with a mean error in a change of 0.92 eV, against a bar of 0.35 and 1.76 for predicting no change", "least_change_taken_as_resolved": "0.95 eV"}, "conduction offset": {"bar": "missed, with a mean error in a change of 0.70 eV, against a bar of 0.35 and 1.42 for predicting no change", "least_change_taken_as_resolved": "0.95 eV"}}}, "known_limit": "Our DFT code often warns that a k-mesh, which is shifted off Γ, lacks the crystal's symmetry. For 107 bulk crystals with that warning, the HSE06 gaps were within 0.1 eV of VASP's. Its effect on the slabs is untested.", "warnings": ["Nothing tests how far the two crystals would react in time, or whether this interface could be grown. Other faces, endings or oxygen contents can give very different values."], "caution": "Some of these results are doubtful; see the notes after them.", "substrate": {"formula": "Rb2HgO2", "space_group": "I4/mmm", "lattice_lengths_A": [4.087, 4.087, 14.263], "face": "(001)", "cells_in_the_ending": 1, "outer_planes_before_relaxing": "Rb, O at 0.4 Å, Hg at 2.4 Å", "on_the_relaxed_bare_face": "each element's outermost atom lies at a depth of 0.0 Å for Rb, 0.4 Å for O and 2.4 Å for Hg", "hse06_gap_eV": 3.39, "r2scan_rvv10_gap_without_spin_orbit_coupling_eV": 2.46, "spin_orbit_coupling_included": true, "bare_ionisation_energy_eV": 3.67, "bare_electron_affinity_eV": 0.28}, "film": {"formula": "V2Se9", "space_group": "C2/c", "lattice_lengths_A": [10.542, 12.554, 8.15], "face": "(110)", "cells_in_the_ending": 1, "outer_planes_before_relaxing": "Se, Se at 0.7 Å, VSe at 1.1 Å, Se₄ at 2.4 Å (the cut goes through a plane of Se₂, and leaves it partly filled, with Se)", "on_the_relaxed_bare_face": "each element's outermost atom lies at a depth of 0.0 Å for Se and 1.7 Å for V", "note": "The lattice lengths are the unstrained crystal's, and the bare levels the strained film's.", "hse06_gap_eV": 1.53, "r2scan_rvv10_gap_without_spin_orbit_coupling_eV": 0.8, "spin_orbit_coupling_included": true, "bare_ionisation_energy_eV": 5.8, "bare_electron_affinity_eV": 4.26}, "fit": "1 cell of V₂Se₉(110) on 4 of Rb₂HgO₂(001), with [1-10] along [010], in 66.8 Å² and 126 atoms; the film is strained by +3.6% and −3.2% in the plane and −0.4% along its normal", "values": {"valence_offset_eV": 0.18, "conduction_offset_eV": -1.68, "work_of_separation_J_per_m2": 0.27, "shortest_distance_across_A": 3.12, "interface_dipole_eV": 2.31, "alignment": "straddling (type I), with the lower conduction edge in V₂Se₉ and the higher valence edge in V₂Se₉"}, "standard_errors": {}, "definitions": {"valence_offset_eV": "The film's valence edge less the substrate's.", "conduction_offset_eV": "The film's conduction edge less the substrate's.", "work_of_separation_J_per_m2": "The energy to part the interface into two relaxed slabs, with the film still strained.", "shortest_distance_across_A": "The shortest distance between an atom of the substrate and one of the film.", "interface_dipole_eV": "How far joining raises the film's levels against the substrate's, from where a common vacuum level puts them."}, "search": ["the learned potential PET-MAD, with D3's dispersion, relaxed 32 placings, and has a work of separation of 0.34 J/m² for this one", "Rb₂HgO₂ ends, before relaxing and in one cell of its face, in Rb, O at 0.4 Å, Hg at 2.4 Å", "V₂Se₉ ends, before relaxing and in one cell of its face, in Se, Se at 0.7 Å, VSe at 1.1 Å, Se₄ at 2.4 Å (the cut goes through a plane of Se₂, and leaves it partly filled, with Se)"], "other_endings": [], "bonding": "shortest distance across 3.12 Å (Se–O, the film's atom first); contacts within 1.17 times their covalent radii and 0.7 Å of both atoms' shortest: Se–Rb 7.5 per nm² at 3.44–3.85 Å", "structure": {"cell_A": [[8.174, 0.0, 0.0], [0.0, 8.174, 0.0], [0.0, 0.0, 60.48]], "symbols": "Rb O Hg O Rb Rb O Hg O Rb Rb O Hg O Rb Rb O Hg O Rb Rb O Hg O Rb Rb O Hg O Rb Rb O Hg O Rb Rb O Hg O Rb Rb O Hg O Rb Rb O Hg O Rb Rb O Hg O Rb Rb O Hg O Rb Se Se V Se Se Se Se Se V Se Se Se Se V Se Se Se Se Se V Se Se Se Se V Se Se Se Se Se V Se Se Se Se V Se Se Se Se Se V Se Se Se Se V Se Se Se Se Se V Se Se Se Se V Se Se Se Se Se V Se Se", "substrate_atoms": 60, "positions_from_the_learned_potential_A": [[2.05, 2.05, 7.49], [0.01, 0.01, 7.99], [0.0, 0.01, 9.96], [4.09, 4.09, 11.92], [2.04, 2.04, 12.33], [0.0, 0.0, 14.69], [2.04, 2.04, 15.09], [2.04, 2.04, 17.07], [2.04, 2.04, 19.06], [0.0, 0.0, 19.46], [2.04, 2.04, 21.82], [0.01, 0.0, 22.21], [0.03, 8.16, 24.18], [4.02, 4.1, 26.05], [2.02, 2.05, 26.86], [2.05, 6.14, 7.49], [0.01, 4.1, 7.99], [0.0, 4.09, 9.96], [4.09, 8.17, 11.92], [2.04, 6.13, 12.33], [0.0, 4.09, 14.69], [2.04, 6.13, 15.09], [2.04, 6.13, 17.07], [2.04, 6.13, 19.06], [0.0, 4.09, 19.46], [2.04, 6.13, 21.82], [0.0, 4.09, 22.21], [0.02, 4.1, 24.19], [4.04, 8.17, 26.13], [2.06, 6.12, 26.93], [6.14, 2.05, 7.49], [4.1, 0.01, 7.99], [4.09, 0.01, 9.96], [8.17, 4.09, 11.92], [6.13, 2.04, 12.33], [4.09, 0.0, 14.69], [6.13, 2.04, 15.09], [6.13, 2.04, 17.07], [6.13, 2.04, 19.06], [4.09, 0.0, 19.46], [6.13, 2.04, 21.82], [4.08, 0.0, 22.21], [4.05, 8.17, 24.19], [0.01, 4.09, 26.14], [6.12, 2.03, 26.55], [6.14, 6.14, 7.49], [4.1, 4.1, 7.99], [4.09, 4.09, 9.96], [8.17, 8.17, 11.92], [6.13, 6.13, 12.33], [4.09, 4.09, 14.69], [6.13, 6.13, 15.09], [6.13, 6.13, 17.07], [6.13, 6.13, 19.06], [4.09, 4.09, 19.46], [6.13, 6.13, 21.82], [4.09, 4.09, 22.14], [4.04, 4.1, 24.11], [0.03, 8.16, 26.13], [6.13, 6.16, 26.74], [2.71, 0.65, 52.99], [0.11, 2.54, 52.09], [1.09, 0.25, 51.25], [2.91, 6.9, 51.75], [1.23, 3.96, 50.59], [6.86, 0.14, 50.85], [4.89, 2.52, 50.25], [6.01, 4.53, 50.36], [7.4, 2.55, 49.72], [0.06, 6.44, 50.16], [1.64, 1.26, 49.3], [3.16, 4.86, 48.16], [4.1, 7.21, 48.26], [5.46, 3.64, 48.08], [6.8, 1.54, 47.51], [7.9, 3.56, 47.46], [5.94, 6.12, 47.3], [3.46, 2.44, 47.15], [1.34, 7.15, 46.06], [3.68, 6.12, 45.98], [4.68, 3.69, 45.57], [1.66, 5.22, 44.84], [4.48, 0.08, 44.93], [1.46, 1.61, 44.22], [2.46, 7.36, 43.79], [4.8, 6.32, 43.72], [2.68, 2.87, 42.65], [0.19, 7.36, 42.48], [6.39, 1.81, 42.27], [7.5, 3.81, 42.36], [0.66, 1.71, 41.7], [2.05, 6.28, 41.55], [2.97, 0.5, 41.59], [4.63, 4.15, 40.17], [5.53, 6.56, 40.2], [6.94, 2.94, 40.07], [0.1, 0.84, 39.41], [1.21, 2.84, 39.51], [7.4, 5.46, 39.29], [4.92, 1.79, 39.13], [2.8, 6.5, 38.05], [5.14, 5.47, 37.97], [6.14, 3.03, 37.56], [3.12, 4.56, 36.83], [5.93, 7.6, 36.92], [2.91, 0.96, 36.2], [3.92, 6.7, 35.78], [6.25, 5.66, 35.7], [4.26, 2.19, 34.73], [1.65, 6.74, 34.43], [7.96, 1.2, 34.3], [0.93, 3.19, 34.25], [2.22, 1.06, 33.71], [3.49, 5.64, 33.49], [4.48, 7.97, 33.64], [6.09, 3.63, 32.6], [7.68, 6.57, 31.21], [0.31, 2.17, 32.06], [1.73, 0.22, 31.38], [2.83, 2.23, 31.62], [0.79, 4.51, 30.71], [6.41, 0.72, 31.22], [4.69, 6.03, 30.06], [6.53, 4.48, 30.58], [7.5, 2.22, 29.74], [4.71, 3.92, 29.11]], "relaxed_positions_A": [[2.05, 2.05, 7.49], [0.01, 0.01, 7.99], [0.0, 0.01, 9.96], [4.09, 4.09, 11.92], [2.04, 2.04, 12.33], [0.0, 0.0, 14.69], [2.04, 2.04, 15.09], [2.04, 2.04, 17.07], [2.04, 2.04, 19.06], [0.0, 0.0, 19.46], [2.04, 2.04, 21.82], [0.01, -0.0, 22.22], [0.04, 8.16, 24.19], [3.99, 4.08, 26.08], [2.03, 2.04, 26.86], [2.05, 6.14, 7.49], [0.01, 4.1, 7.99], [0.0, 4.09, 9.96], [4.09, 8.17, 11.92], [2.04, 6.13, 12.33], [0.0, 4.09, 14.69], [2.04, 6.13, 15.09], [2.04, 6.13, 17.07], [2.04, 6.13, 19.06], [0.0, 4.09, 19.46], [2.04, 6.13, 21.82], [0.01, 4.09, 22.23], [0.02, 4.1, 24.21], [4.03, 8.16, 26.14], [2.05, 6.11, 26.93], [6.14, 2.05, 7.49], [4.1, 0.01, 7.99], [4.09, 0.01, 9.96], [8.17, 4.09, 11.92], [6.13, 2.04, 12.33], [4.09, 0.0, 14.69], [6.13, 2.04, 15.09], [6.13, 2.04, 17.07], [6.13, 2.04, 19.06], [4.09, 0.0, 19.46], [6.13, 2.04, 21.82], [4.08, -0.0, 22.22], [4.04, 8.16, 24.19], [0.0, 4.09, 26.16], [6.12, 2.01, 26.5], [6.14, 6.14, 7.49], [4.1, 4.1, 7.99], [4.09, 4.09, 9.96], [8.17, 8.17, 11.92], [6.13, 6.13, 12.33], [4.09, 4.09, 14.69], [6.13, 6.13, 15.09], [6.13, 6.13, 17.07], [6.13, 6.13, 19.06], [4.09, 4.09, 19.46], [6.13, 6.13, 21.82], [4.09, 4.09, 22.17], [4.04, 4.09, 24.14], [0.04, 8.16, 26.14], [6.13, 6.17, 26.76], [2.7, 0.7, 53.0], [0.11, 2.59, 52.1], [1.08, 0.3, 51.25], [2.91, 6.95, 51.76], [1.23, 4.0, 50.59], [6.85, 0.18, 50.86], [4.88, 2.56, 50.25], [6.0, 4.58, 50.37], [7.39, 2.6, 49.72], [0.05, 6.49, 50.17], [1.63, 1.31, 49.31], [3.16, 4.91, 48.17], [4.1, 7.26, 48.27], [5.45, 3.69, 48.09], [6.8, 1.59, 47.52], [7.89, 3.61, 47.47], [5.94, 6.17, 47.31], [3.46, 2.49, 47.15], [1.33, 7.2, 46.07], [3.67, 6.17, 45.99], [4.67, 3.74, 45.58], [1.65, 5.27, 44.85], [4.47, 0.13, 44.94], [1.45, 1.66, 44.22], [2.45, 7.4, 43.8], [4.79, 6.37, 43.72], [2.67, 2.92, 42.66], [0.19, 7.41, 42.49], [6.38, 1.86, 42.27], [7.49, 3.86, 42.37], [0.66, 1.76, 41.71], [2.05, 6.32, 41.56], [2.96, 0.55, 41.6], [4.62, 4.19, 40.18], [5.53, 6.61, 40.21], [6.94, 2.99, 40.08], [0.09, 0.89, 39.42], [1.21, 2.89, 39.51], [7.4, 5.51, 39.3], [4.91, 1.84, 39.14], [2.79, 6.55, 38.05], [5.13, 5.51, 37.98], [6.13, 3.08, 37.56], [3.11, 4.61, 36.84], [5.93, 7.65, 36.92], [2.91, 1.0, 36.21], [3.91, 6.75, 35.79], [6.25, 5.71, 35.71], [4.22, 2.24, 34.71], [1.65, 6.74, 34.41], [7.93, 1.17, 34.22], [0.89, 3.17, 34.27], [2.22, 1.07, 33.72], [3.54, 5.64, 33.55], [4.49, 8.02, 33.63], [6.18, 3.62, 32.63], [7.68, 6.59, 31.07], [0.23, 2.24, 31.99], [1.7, 0.26, 31.37], [2.8, 2.28, 31.64], [0.87, 4.51, 30.7], [6.4, 0.74, 31.08], [4.6, 5.91, 30.17], [6.6, 4.46, 30.59], [7.56, 2.24, 29.66], [4.81, 3.88, 29.08]], "largest_force_eV_per_A": 0.069}, "notes_on_the_results": {"warnings": ["Alone, the slab of V₂Se₉ has states deep in its gap, as a face that isn't fully reconstructed does. Its bare levels, the dipole and the work may therefore be far from a real surface's, and so may the line-up where the crystals hardly bond.", "The joined cell has next to no gap in r²SCAN, so the offsets depend on how the states there are filled.", "The joined cell has rearranged, moving an atom of Se in V₂Se₉ by 1.5 Å, and another search could end elsewhere.", "In the joined cell, through much of the slab of V₂Se₉, some distances between neighbours have changed by about 0.3 Å beyond any strain, so it may no longer have the structure that is named."]}, "run_times": ["structure search with the learned potential PET-MAD and D3 (126 atoms): 361 s on 16 vCPUs (AMD EPYC).", "r²SCAN+rVV10 potentials and edges of a bulk crystal in our DFT code, 2 runs (5 to 22 atoms): 5 to 25 s each on 16 vCPUs (AMD EPYC, Intel Xeon).", "HSE06 band edges of a bulk crystal in our DFT code (5 atoms): 8 s on 16 vCPUs (AMD EPYC).", "HSE06 band edges of a bulk crystal in our DFT code (22 atoms): 12 s on 60 vCPUs (AMD EPYC).", "r²SCAN+rVV10 relaxation of a slab in our DFT code, 3 runs (60 to 126 atoms): 65 to 1,370 s each on 16 vCPUs (Intel Xeon).", "r²SCAN+rVV10 single point of a slab in our DFT code, 3 runs (60 to 126 atoms): 67 to 619 s each on 16 vCPUs (Intel Xeon)."]}